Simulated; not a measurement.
{"series": "Wet etching by H₂PO₄⁻, with 3 further water molecules: Si(OH)–NHSiH₃, with OH or NHSiH₃ on the centre", "what_changes": "the number of NHSiH₃ groups on the centre", "about": "These values are gathered from the members' own records, and the series may have further members that aren't given here. A pair of members is compared in the methods that have both. The methods disagree on it if two put it in opposite orders, each by more than any stated margin, and it's otherwise too close to tell if one is within that margin. Signs are counted likewise. A percentage is null where the mean size is within the margin. Agreement between methods doesn't show that they're right.", "quantities": [{"quantity": "the free-energy barrier at 25 °C, in kJ/mol, as the largest rise from the separate reactants, their complex or an intermediate", "methods_and_checks": ["Each cluster is a free molecule, whose name gives the bond that breaks after a dash, or as atoms 1 and 2 of its SMILES, and one step's rate isn't a film's etch rate. The functionals' values are def2-TZVPD single points by PySCF 2.15.1, in SMD water unless another continuum is named, on B3LYP-D4's structures, which a learned potential proposed, and with B3LYP-D4's vibrations. Any CCSD(T) is Psi4 1.11's DLPNO, with MP2's correction to the basis limit and ωB97M-V's solvation. The separate reactants are the cluster alone, and the etchant with its waters, each at 1 mol/L but for water, which is pure. Every method's barrier is along the path whose top is the lowest found by ωB97M-V, though it may start from a minimum beside that path, and every method's highest free energy is on that same path, which needn't be the lowest by the other methods. These calculations missed their check against measurements. ωB97M-V's barriers are 13 kJ/mol (17%) off on average for molecules in water, and order 49 of 53 clearly different pairs rightly, but its differences are about as far off as the measured ones are large. Against films' etch rates it's 27 kJ/mol (30%) off for Si, Ge and their compounds, and 44 (54%) too low for metals' oxides. It orders only 24 of 35 clear pairs of films rightly, and wrongly makes nitride faster than silica in dilute HF, and Ge slower than Si in H₂O₂."], "members": [{"member": "Si(OH)₃–NHSiH₃", "note": "Associative.", "ωB97M-V": 60.9, "PBE0-D3(BJ)": 60.3, "r²SCAN-D4": 57.0, "LC-ωPBE-D3(BJ)": 58.0, "ωB97M-V in C-PCM": 63.4}, {"member": "Si(NHSiH₃)(OH)₂–NHSiH₃", "note": "Associative.", "ωB97M-V": 55.9, "PBE0-D3(BJ)": 54.8, "r²SCAN-D4": 50.8, "LC-ωPBE-D3(BJ)": 53.5, "ωB97M-V in C-PCM": 57.7}, {"member": "Si(NHSiH₃)₂(OH)–NHSiH₃", "note": "Associative.", "ωB97M-V": 53.3, "PBE0-D3(BJ)": 52.1, "r²SCAN-D4": 45.9, "LC-ωPBE-D3(BJ)": 50.3, "ωB97M-V in C-PCM": 55.2}], "agreement": {"margin": 4.0, "all methods": {"on_each_member's_sign": {"agree": 3, "disagree": 0}, "on_each_pair's_order": {"agree": 2, "disagree": 0, "too_close_to_tell": 1}}, "PBE0-D3(BJ) against ωB97M-V": {"on_each_member's_sign": {"agree": 3, "disagree": 0}, "on_each_pair's_order": {"agree": 2, "disagree": 0, "too_close_to_tell": 1}, "mean_difference": -0.967, "mean_absolute_difference_as_percent_of_the_mean_size": 1.7, "mean_absolute_difference_in_changes_between_members_as_percent_of_their_mean_size": 7.9}, "r²SCAN-D4 against ωB97M-V": {"on_each_member's_sign": {"agree": 3, "disagree": 0}, "on_each_pair's_order": {"agree": 2, "disagree": 0, "too_close_to_tell": 1}, "mean_difference": -5.47, "mean_absolute_difference_as_percent_of_the_mean_size": 9.6, "mean_absolute_difference_in_changes_between_members_as_percent_of_their_mean_size": 46.1}, "LC-ωPBE-D3(BJ) against ωB97M-V": {"on_each_member's_sign": {"agree": 3, "disagree": 0}, "on_each_pair's_order": {"agree": 2, "disagree": 0, "too_close_to_tell": 1}, "mean_difference": -2.77, "mean_absolute_difference_as_percent_of_the_mean_size": 4.9, "mean_absolute_difference_in_changes_between_members_as_percent_of_their_mean_size": 7.9}, "ωB97M-V in C-PCM against ωB97M-V": {"on_each_member's_sign": {"agree": 3, "disagree": 0}, "on_each_pair's_order": {"agree": 2, "disagree": 0, "too_close_to_tell": 1}, "mean_difference": 2.07, "mean_absolute_difference_as_percent_of_the_mean_size": 3.6, "mean_absolute_difference_in_changes_between_members_as_percent_of_their_mean_size": 9.2}}}, {"quantity": "the path's highest free energy above the separate reactants at 25 °C, in kJ/mol", "methods_and_checks": ["Each cluster is a free molecule, whose name gives the bond that breaks after a dash, or as atoms 1 and 2 of its SMILES, and one step's rate isn't a film's etch rate. The functionals' values are def2-TZVPD single points by PySCF 2.15.1, in SMD water unless another continuum is named, on B3LYP-D4's structures, which a learned potential proposed, and with B3LYP-D4's vibrations. Any CCSD(T) is Psi4 1.11's DLPNO, with MP2's correction to the basis limit and ωB97M-V's solvation. The separate reactants are the cluster alone, and the etchant with its waters, each at 1 mol/L but for water, which is pure. Every method's barrier is along the path whose top is the lowest found by ωB97M-V, though it may start from a minimum beside that path, and every method's highest free energy is on that same path, which needn't be the lowest by the other methods. These calculations missed their check against measurements. ωB97M-V's barriers are 13 kJ/mol (17%) off on average for molecules in water, and order 49 of 53 clearly different pairs rightly, but its differences are about as far off as the measured ones are large. Against films' etch rates it's 27 kJ/mol (30%) off for Si, Ge and their compounds, and 44 (54%) too low for metals' oxides. It orders only 24 of 35 clear pairs of films rightly, and wrongly makes nitride faster than silica in dilute HF, and Ge slower than Si in H₂O₂."], "members": [{"member": "Si(OH)₃–NHSiH₃", "ωB97M-V": 60.9, "PBE0-D3(BJ)": 58.1, "r²SCAN-D4": 53.9, "LC-ωPBE-D3(BJ)": 58.0, "ωB97M-V in C-PCM": 59.7}, {"member": "Si(NHSiH₃)(OH)₂–NHSiH₃", "ωB97M-V": 55.9, "PBE0-D3(BJ)": 54.8, "r²SCAN-D4": 50.8, "LC-ωPBE-D3(BJ)": 53.5, "ωB97M-V in C-PCM": 57.7}, {"member": "Si(NHSiH₃)₂(OH)–NHSiH₃", "ωB97M-V": 53.3, "PBE0-D3(BJ)": 52.1, "r²SCAN-D4": 45.9, "LC-ωPBE-D3(BJ)": 50.3, "ωB97M-V in C-PCM": 55.2}], "agreement": {"margin": 4.0, "all methods": {"on_each_member's_sign": {"agree": 3, "disagree": 0}, "on_each_pair's_order": {"agree": 1, "disagree": 0, "too_close_to_tell": 2}}, "PBE0-D3(BJ) against ωB97M-V": {"on_each_member's_sign": {"agree": 3, "disagree": 0}, "on_each_pair's_order": {"agree": 1, "disagree": 0, "too_close_to_tell": 2}, "mean_difference": -1.7, "mean_absolute_difference_as_percent_of_the_mean_size": 3.0, "mean_absolute_difference_in_changes_between_members_as_percent_of_their_mean_size": 22.4}, "r²SCAN-D4 against ωB97M-V": {"on_each_member's_sign": {"agree": 3, "disagree": 0}, "on_each_pair's_order": {"agree": 1, "disagree": 0, "too_close_to_tell": 2}, "mean_difference": -6.5, "mean_absolute_difference_as_percent_of_the_mean_size": 11.5, "mean_absolute_difference_in_changes_between_members_as_percent_of_their_mean_size": 30.3}, "LC-ωPBE-D3(BJ) against ωB97M-V": {"on_each_member's_sign": {"agree": 3, "disagree": 0}, "on_each_pair's_order": {"agree": 2, "disagree": 0, "too_close_to_tell": 1}, "mean_difference": -2.77, "mean_absolute_difference_as_percent_of_the_mean_size": 4.9, "mean_absolute_difference_in_changes_between_members_as_percent_of_their_mean_size": 7.9}, "ωB97M-V in C-PCM against ωB97M-V": {"on_each_member's_sign": {"agree": 3, "disagree": 0}, "on_each_pair's_order": {"agree": 1, "disagree": 0, "too_close_to_tell": 2}, "mean_difference": 0.833, "mean_absolute_difference_as_percent_of_the_mean_size": 2.9, "mean_absolute_difference_in_changes_between_members_as_percent_of_their_mean_size": 40.8}}}]}